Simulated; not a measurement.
{"material": "Cmc2₁ WP₂(111) on P-3m1 TiS₂(0001)", "family": "metals on semiconductors and insulators", "design": {"substrate": "TiS2", "film": "WP2", "fit": 1}, "method": "One abrupt interface between two stoichiometric slabs in vacuum, at 0 K, with the film strained to the substrate. Indices are on the axes of each space group's standard setting. Each crystal was relaxed beforehand in r²SCAN+rVV10 in VASP. The learned potential PET-MAD ranked its faces and endings, and with D3 chose the arrangement, and but for magnetic metals and some other magnets set the film's thinning and inner displacements and each slab's far face, which DFT holds as they are. r²SCAN+rVV10 in our DFT code (PAW, 480 eV, dipole correction) relaxed up to 6 Å on each side of the interface, and the same atoms of each slab alone, for up to three pairs of endings. The values are those of the pair with the highest work of separation less the cost of its two cuts, which is the potential's less what the bare slabs gain in DFT. Band edges are those of the unstrained bulk crystals in HSE06, plus any spin–orbit shift from r²SCAN in VASP, lined up by the atoms' potentials in each slab's middle, and followed to the interface along any field there.", "check_against_measurements": {"summary": "The barriers were compared with published measurements on 249 pairs, whatever face was measured and with a pair's two barriers related by its measured gap, and were 0.45 eV off for electrons and 0.53 for holes (root mean square), with the largest misses on wide gaps. Their differences between two substrates under one metal beat predicting none, though for electrons only narrowly without the gaps of over 5 eV, but those between two metals on one substrate didn't: they were 0.44 eV off against 0.38, though 70% of those measured at 0.2 eV or more had the right sign. The works were compared with those of 62 pairs, mostly from liquid drops on ceramics or glass and then raised by 28% (the median by which the solid metals' calculated surface energies exceed their liquids' measured surface tensions), and were 0.76 J/m² too high on average, most of all on nitrides, SiC and diamond, and their differences were worse than predicting none (1.04 against 0.54 J/m²). The dipole is unchecked. Where two metals' barriers were calculated to differ by 0.65 eV or more, the measured difference was typically a third of that, so a ranking of metals is the calculation's, and may not hold in real contacts. The 25 electron barriers that were calculated at 0.6 eV or less, with 1.5 eV or more for holes, were 0.5 eV too low on average. About a fifth of the library was added after this comparison: most of its magnets, ordered alloys and semimetals, every crystal of over 24 atoms, and those with Pr, Nd or a noble gas. Eleven electron barriers with those metals, seven of them Cr's, were then 0.77 eV off, or 0.43 without Cr on BN, which was 2.2 eV too low. Three more were stopped unfinished.", "properties": {"electron barrier": {"bar": "missed, with an error in a change of substrate of 0.63 eV, against a bar of 0.40 and 1.31 for predicting no change", "least_change_taken_as_resolved": "0.65 eV"}, "hole barrier": {"bar": "missed, with an error in a change of substrate of 0.80 eV, against a bar of 0.40 and 1.71 for predicting no change", "least_change_taken_as_resolved": "0.8 eV"}}, "failed": {"a barrier's change between two metals on one substrate": "an error of 0.44 eV, against a bar of 0.40 and 0.38 for predicting no change", "work of separation": "an error in a change of 1.04 J/m², against a bar of 0.45 and 0.54 for predicting no change"}}, "known_limit": "Against measurements of liquid metals on crystals with a gap, this method's works of separation did worse than predicting no change. They are those of ideal, clean faces, and can be many times the measured ones, above all on diamond, SiC and nitrides.", "warnings": ["Nothing tests how far the two crystals would react in time, or whether this interface could be grown. Other faces, endings or oxygen contents can give very different values."], "caution": "Some of these results are doubtful; see the notes after them.", "substrate": {"formula": "TiS2", "space_group": "P-3m1", "lattice_lengths_A": [3.412, 3.412, 5.724], "face": "(0001)", "cells_in_the_ending": 1, "outer_planes_before_relaxing": "S, Ti at 1.4 Å, S at 2.8 Å", "on_the_relaxed_bare_face": "each element's outermost atom lies at a depth of 0.0 Å for S and 1.4 Å for Ti", "hse06_gap_eV": 0.61, "r2scan_rvv10_gap_without_spin_orbit_coupling_eV": 0.12, "spin_orbit_coupling_included": false, "bare_ionisation_energy_eV": 6.28, "bare_electron_affinity_eV": 5.67}, "film": {"formula": "WP2", "space_group": "Cmc2_1", "lattice_lengths_A": [3.172, 11.144, 4.972], "face": "(111)", "cells_in_the_ending": 1, "outer_planes_before_relaxing": "P, W at 0.4 Å, WP₂ at 1.1 Å, P at 1.4 Å", "on_the_relaxed_bare_face": "each element's outermost atom lies at a depth of 0.0 Å for P and 0.7 Å for W", "note": "The lattice lengths are the unstrained crystal's, and the bare levels the strained film's.", "bare_work_function_eV": 4.61}, "fit": "3 cells of WP₂(111) on 10 of TiS₂(0001), with [3-1-2] along [5-4-10], in 100.8 Å² and 210 atoms; the film is strained by +2.7% and −3.1% in the plane and +0.6% along its normal", "values": {"electron_barrier_eV": 0.24, "hole_barrier_eV": 0.37, "work_of_separation_J_per_m2": 0.97, "shortest_distance_across_A": 2.15, "interface_dipole_eV": -1.3}, "standard_errors": {"electron_barrier_eV": 0.2, "hole_barrier_eV": 0.2, "interface_dipole_eV": 0.2}, "definitions": {"electron_barrier_eV": "The substrate's conduction edge less the Fermi level.", "hole_barrier_eV": "The Fermi level less the substrate's valence edge.", "work_of_separation_J_per_m2": "The energy to part the interface into two relaxed slabs, with the film still strained.", "shortest_distance_across_A": "The shortest distance between an atom of the substrate and one of the film.", "interface_dipole_eV": "How far joining raises the film's levels against the substrate's, from where a common vacuum level puts them.", "standard_errors": "Rough allowances for tied endings, a field in a slab, charge in r²SCAN's bands or a semimetal's gap on the k-mesh. They aren't statistical, and leave out the method's own error."}, "search": ["the learned potential PET-MAD, with D3's dispersion, relaxed 32 placings, and has a work of separation of 1.18 J/m² for this one", "TiS₂ ends, before relaxing and in one cell of its face, in S, Ti at 1.4 Å, S at 2.8 Å", "WP₂ ends, before relaxing and in one cell of its face, in P, W at 0.4 Å, WP₂ at 1.1 Å, P at 1.4 Å"], "other_endings": [], "bonding": "shortest distance across 2.15 Å (P–S, the film's atom first); contacts within 1.17 times their covalent radii and 0.7 Å of both atoms' shortest: P–S 2.0 per nm² at 2.15–2.21 Å, W–S 5.0 per nm² at 2.42–2.99 Å", "structure": {"cell_A": [[-1.706, 8.865, 0.0], [-10.237, -5.91, 0.0], [0.0, 0.0, 48.0]], "symbols": "S Ti S S Ti S S Ti S S Ti S S Ti S S Ti S S Ti S S Ti S S Ti S S Ti S S Ti S S Ti S S Ti S S Ti S S Ti S S Ti S S Ti S S Ti S S Ti S S Ti S S Ti S S Ti S S Ti S S Ti S S Ti S S Ti S S Ti S S Ti S S Ti S S Ti S S Ti S S Ti S S Ti S S Ti S S Ti S S Ti S S Ti S S Ti S S Ti S S Ti S P W P P W P P W P P W P P W P P W P P W P P W P P W P P W P P W P P W P P W P P W P P W P P W P P W P P W P P W P P W P P W P P W P P W P P W P P W P P W P P W P P W P P W P P W P", "substrate_atoms": 120, "positions_from_the_learned_potential_A": [[-6.83, -1.98, 7.2], [-8.54, -2.97, 8.61], [-8.53, -0.99, 10.01], [-6.82, -1.97, 12.92], [-8.53, -2.96, 14.33], [-8.53, -0.98, 15.74], [-6.82, -1.97, 18.65], [-8.53, -2.96, 20.05], [-8.53, -0.98, 21.46], [-6.88, -1.92, 24.28], [-8.45, -3.02, 25.7], [-8.49, -0.95, 27.2], [-8.53, 0.98, 7.2], [-10.24, -0.01, 8.61], [-10.24, 1.97, 10.01], [-8.53, 0.98, 12.92], [-10.24, 0.0, 14.33], [-10.24, 1.97, 15.74], [-8.53, 0.98, 18.65], [-10.24, 0.0, 20.05], [-10.24, 1.97, 21.46], [-8.6, 0.96, 24.36], [-10.23, -0.06, 25.86], [-10.22, 2.02, 27.23], [-5.12, 6.89, 7.2], [-6.83, 5.9, 8.61], [-5.12, -0.99, 10.01], [-3.41, -1.97, 12.92], [-5.12, -2.96, 14.33], [-5.12, -0.98, 15.74], [-3.41, -1.97, 18.65], [-5.12, -2.96, 20.05], [-5.12, -0.98, 21.46], [-3.37, -1.9, 24.44], [-5.24, -2.9, 25.61], [-5.17, -1.02, 27.22], [-5.12, 0.98, 7.2], [-6.83, -0.01, 8.61], [-6.83, 1.97, 10.01], [-5.12, 0.98, 12.92], [-6.82, 0.0, 14.33], [-6.82, 1.97, 15.74], [-5.12, 0.98, 18.65], [-6.82, 0.0, 20.05], [-6.82, 1.97, 21.46], [-5.03, 0.92, 24.37], [-6.84, 0.1, 25.67], [-6.77, 2.04, 27.11], [-6.83, 3.93, 7.2], [-8.54, 2.94, 8.61], [-8.53, 4.92, 10.01], [-6.82, 3.94, 12.92], [-8.53, 2.96, 14.33], [-8.53, 4.93, 15.74], [-6.82, 3.94, 18.65], [-8.53, 2.96, 20.05], [-8.53, 4.93, 21.46], [-6.8, 3.97, 24.28], [-8.47, 2.99, 25.66], [-8.51, 4.92, 27.11], [-1.71, 0.98, 7.2], [-3.42, -0.01, 8.61], [-3.41, 1.97, 10.01], [-1.71, 0.98, 12.92], [-3.41, 0.0, 14.33], [-3.41, 1.97, 15.74], [-1.71, 0.98, 18.65], [-3.41, 0.0, 20.05], [-3.41, 1.97, 21.46], [-1.74, 0.99, 24.43], [-3.31, -0.02, 25.92], [-3.47, 2.11, 27.31], [-3.41, 3.93, 7.2], [-5.12, 2.94, 8.61], [-5.12, 4.92, 10.01], [-3.41, 3.94, 12.92], [-5.12, 2.96, 14.33], [-5.12, 4.93, 15.74], [-3.41, 3.94, 18.65], [-5.12, 2.96, 20.05], [-5.12, 4.93, 21.46], [-3.38, 4.0, 24.35], [-5.1, 2.88, 25.62], [-5.18, 4.97, 26.99], [-10.24, 3.93, 7.2], [-1.71, 8.85, 8.61], [-10.24, -3.94, 10.01], [-8.53, -4.93, 12.92], [0.0, 0.0, 14.33], [-10.24, -3.94, 15.74], [-8.53, -4.93, 18.65], [0.0, 0.0, 20.05], [-10.24, -3.94, 21.46], [-8.56, -4.94, 24.32], [-1.73, 8.8, 25.67], [-10.24, -4.03, 27.11], [-10.24, -1.98, 7.2], [-1.71, 2.94, 8.61], [-1.71, 4.92, 10.01], [-10.24, -1.97, 12.92], [-1.71, 2.96, 14.33], [-1.71, 4.93, 15.74], [-10.24, -1.97, 18.65], [-1.71, 2.96, 20.05], [-1.71, 4.93, 21.46], [-10.25, -1.98, 24.45], [-1.81, 3.01, 25.78], [-1.78, 4.85, 27.37], [-1.71, 6.89, 7.2], [-3.42, 5.9, 8.61], [-3.41, 7.88, 10.01], [-1.71, 6.9, 12.92], [-3.41, 5.91, 14.33], [-3.41, 7.88, 15.74], [-1.71, 6.9, 18.65], [-3.41, 5.91, 20.05], [-3.41, 7.88, 21.46], [-1.65, 6.85, 24.37], [-3.33, 6.0, 25.77], [-3.35, 7.85, 27.42], [-2.94, 3.28, 40.8], [-3.79, 5.57, 40.43], [-8.7, -0.41, 40.6], [-0.81, 3.62, 40.5], [-10.93, 0.13, 39.79], [-2.66, 7.51, 39.61], [-3.89, 4.85, 38.24], [-10.36, -2.6, 38.05], [-2.22, 2.06, 38.02], [-1.82, 5.17, 37.78], [-1.65, 7.6, 37.23], [-9.32, -0.74, 36.87], [-10.47, -3.4, 35.68], [-1.06, 4.89, 35.44], [-3.16, 3.65, 35.4], [-2.73, 6.79, 35.18], [-0.88, 0.36, 34.62], [-10.25, 0.86, 34.26], [-1.2, 4.14, 33.07], [-2.0, 6.5, 32.82], [-4.09, 5.27, 32.79], [-9.37, -1.46, 32.62], [-1.79, 1.96, 32.02], [-3.76, 3.46, 31.64], [-2.08, 5.75, 30.37], [-8.63, -1.74, 30.4], [-10.71, -2.98, 30.1], [-10.21, 0.12, 30.0], [-2.76, 3.51, 29.4], [-10.24, -4.84, 29.13], [-5.78, -1.65, 40.8], [-6.63, 0.64, 40.43], [-1.3, 0.57, 40.6], [-3.66, -1.3, 40.5], [-3.54, 1.11, 39.79], [-5.5, 2.58, 39.61], [-6.73, -0.07, 38.24], [-2.97, -1.62, 38.05], [-5.07, -2.87, 38.02], [-4.66, 0.25, 37.78], [-4.49, 2.68, 37.23], [-1.92, 0.24, 36.87], [-4.79, 6.45, 35.68], [-3.9, -0.03, 35.44], [-6.01, -1.28, 35.4], [-5.58, 1.86, 35.18], [-5.43, 4.3, 34.62], [-2.85, 1.84, 34.26], [-4.01, -0.78, 33.04], [-4.82, 1.58, 32.82], [-6.94, 0.37, 32.83], [-1.96, -0.49, 32.51], [-6.34, 5.9, 32.03], [-6.6, -1.47, 31.76], [-4.94, 0.8, 30.38], [-2.96, 8.13, 30.14], [-5.04, 6.8, 30.01], [-2.84, 1.13, 30.0], [-5.62, -1.39, 29.59], [-4.72, 4.81, 29.04], [-10.33, 2.29, 40.8], [-9.47, -4.28, 40.43], [-5.85, 4.51, 40.6], [-8.21, 2.64, 40.5], [-8.09, 5.05, 39.79], [-8.35, -2.34, 39.61], [-9.58, -5.0, 38.24], [-7.52, 2.32, 38.05], [-9.62, 1.07, 38.02], [-9.21, 4.19, 37.78], [-7.34, -2.25, 37.23], [-6.47, 4.18, 36.87], [-7.63, 1.52, 35.68], [-8.45, 3.91, 35.44], [-10.56, 2.66, 35.4], [-8.42, -3.06, 35.18], [-8.27, -0.63, 34.62], [-5.69, -3.08, 34.27], [-8.58, 3.15, 33.06], [-7.67, -3.36, 32.85], [-9.78, -4.58, 32.81], [-6.53, 3.46, 32.58], [-9.19, 0.97, 32.05], [-11.22, 2.47, 31.68], [-7.73, -4.1, 30.39], [-5.82, 3.15, 30.33], [-7.9, 1.92, 30.04], [-7.36, 5.04, 29.94], [-10.15, 2.55, 29.59], [-7.54, -0.09, 29.1]], "relaxed_positions_A": [[-6.83, -1.98, 7.2], [-8.54, -2.97, 8.61], [-8.53, -0.99, 10.01], [-6.82, -1.97, 12.92], [-8.53, -2.96, 14.33], [-8.53, -0.98, 15.74], [-6.82, -1.97, 18.65], [-8.53, -2.96, 20.05], [-8.53, -0.98, 21.46], [-6.9, -1.97, 24.29], [-8.53, -3.02, 25.69], [-8.59, -1.1, 27.17], [-8.53, 0.98, 7.2], [-10.24, -0.01, 8.61], [-10.24, 1.97, 10.01], [-8.53, 0.98, 12.92], [-10.24, 0.0, 14.33], [-10.24, 1.97, 15.74], [-8.53, 0.98, 18.65], [-10.24, 0.0, 20.05], [-10.24, 1.97, 21.46], [-8.62, 0.94, 24.39], [-10.26, -0.13, 25.83], [-10.31, 1.98, 27.24], [-5.12, 6.89, 7.2], [-6.83, 5.9, 8.61], [-5.12, -0.99, 10.01], [-3.41, -1.97, 12.92], [-5.12, -2.96, 14.33], [-5.12, -0.98, 15.74], [-3.41, -1.97, 18.65], [-5.12, -2.96, 20.05], [-5.12, -0.98, 21.46], [-3.45, -1.93, 24.42], [-5.26, -2.96, 25.64], [-5.22, -1.04, 27.24], [-5.12, 0.98, 7.2], [-6.83, -0.01, 8.61], [-6.83, 1.97, 10.01], [-5.12, 0.98, 12.92], [-6.82, 0.0, 14.33], [-6.82, 1.97, 15.74], [-5.12, 0.98, 18.65], [-6.82, 0.0, 20.05], [-6.82, 1.97, 21.46], [-5.12, 0.9, 24.38], [-6.9, 0.01, 25.71], [-6.82, 1.97, 27.15], [-6.83, 3.93, 7.2], [-8.54, 2.94, 8.61], [-8.53, 4.92, 10.01], [-6.82, 3.94, 12.92], [-8.53, 2.96, 14.33], [-8.53, 4.93, 15.74], [-6.82, 3.94, 18.65], [-8.53, 2.96, 20.05], [-8.53, 4.93, 21.46], [-6.86, 3.92, 24.32], [-8.54, 2.94, 25.75], [-8.58, 4.9, 27.13], [-1.71, 0.98, 7.2], [-3.42, -0.01, 8.61], [-3.41, 1.97, 10.01], [-1.71, 0.98, 12.92], [-3.41, 0.0, 14.33], [-3.41, 1.97, 15.74], [-1.71, 0.98, 18.65], [-3.41, 0.0, 20.05], [-3.41, 1.97, 21.46], [-1.78, 0.96, 24.41], [-3.36, -0.02, 25.89], [-3.48, 2.1, 27.3], [-3.41, 3.93, 7.2], [-5.12, 2.94, 8.61], [-5.12, 4.92, 10.01], [-3.41, 3.94, 12.92], [-5.12, 2.96, 14.33], [-5.12, 4.93, 15.74], [-3.41, 3.94, 18.65], [-5.12, 2.96, 20.05], [-5.12, 4.93, 21.46], [-3.47, 3.95, 24.35], [-5.15, 2.85, 25.67], [-5.21, 4.93, 27.03], [-10.24, 3.93, 7.2], [-1.71, 8.85, 8.61], [-10.24, -3.94, 10.01], [-8.53, -4.93, 12.92], [0.0, 0.0, 14.33], [-10.24, -3.94, 15.74], [-8.53, -4.93, 18.65], [0.0, 0.0, 20.05], [-10.24, -3.94, 21.46], [-8.57, -4.99, 24.31], [-1.74, 8.77, 25.65], [-10.29, -4.07, 27.09], [-10.24, -1.98, 7.2], [-1.71, 2.94, 8.61], [-1.71, 4.92, 10.01], [-10.24, -1.97, 12.92], [-1.71, 2.96, 14.33], [-1.71, 4.93, 15.74], [-10.24, -1.97, 18.65], [-1.71, 2.96, 20.05], [-1.71, 4.93, 21.46], [-10.31, -2.02, 24.39], [-1.84, 2.99, 25.74], [-1.82, 4.84, 27.33], [-1.71, 6.89, 7.2], [-3.42, 5.9, 8.61], [-3.41, 7.88, 10.01], [-1.71, 6.9, 12.92], [-3.41, 5.91, 14.33], [-3.41, 7.88, 15.74], [-1.71, 6.9, 18.65], [-3.41, 5.91, 20.05], [-3.41, 7.88, 21.46], [-1.7, 6.81, 24.36], [-3.4, 5.98, 25.76], [-3.39, 7.85, 27.32], [-2.87, 3.29, 40.88], [-3.72, 5.58, 40.51], [-8.63, -0.41, 40.68], [-0.75, 3.63, 40.58], [-10.87, 0.14, 39.87], [-2.6, 7.52, 39.69], [-3.83, 4.86, 38.32], [-10.3, -2.6, 38.13], [-2.16, 2.07, 38.1], [-1.76, 5.18, 37.86], [-1.59, 7.61, 37.31], [-9.25, -0.74, 36.95], [-10.41, -3.39, 35.76], [-1.0, 4.9, 35.52], [-3.1, 3.66, 35.49], [-2.67, 6.8, 35.26], [-0.81, 0.36, 34.71], [-10.18, 0.88, 34.33], [-1.12, 4.16, 33.13], [-1.93, 6.53, 32.9], [-4.02, 5.3, 32.87], [-9.3, -1.45, 32.66], [-1.72, 1.98, 32.07], [-3.71, 3.49, 31.72], [-2.03, 5.76, 30.45], [-8.55, -1.67, 30.39], [-10.66, -2.91, 30.13], [-10.16, 0.15, 30.04], [-2.74, 3.55, 29.48], [-10.2, -4.8, 29.17], [-5.72, -1.64, 40.88], [-6.57, 0.65, 40.51], [-1.24, 0.58, 40.68], [-3.59, -1.29, 40.58], [-3.48, 1.12, 39.87], [-5.44, 2.59, 39.69], [-6.67, -0.06, 38.32], [-2.9, -1.61, 38.13], [-5.01, -2.86, 38.1], [-4.6, 0.26, 37.86], [-4.43, 2.69, 37.31], [-1.86, 0.25, 36.95], [-4.72, 6.46, 35.76], [-3.84, -0.02, 35.52], [-5.94, -1.27, 35.49], [-5.51, 1.87, 35.26], [-5.36, 4.3, 34.71], [-2.78, 1.86, 34.33], [-3.95, -0.76, 33.12], [-4.76, 1.6, 32.92], [-6.87, 0.39, 32.9], [-1.9, -0.45, 32.6], [-6.28, 5.92, 32.09], [-6.55, -1.45, 31.82], [-4.87, 0.83, 30.45], [-2.88, 8.16, 30.25], [-4.99, 6.89, 30.09], [-2.78, 1.15, 30.06], [-5.61, -1.32, 29.62], [-4.64, 4.92, 29.1], [-10.27, 2.3, 40.88], [-9.41, -4.27, 40.51], [-5.79, 4.52, 40.68], [-8.14, 2.65, 40.58], [-8.03, 5.06, 39.87], [-8.28, -2.33, 39.69], [-9.51, -4.99, 38.32], [-7.45, 2.33, 38.13], [-9.55, 1.08, 38.1], [-9.15, 4.2, 37.86], [-7.27, -2.24, 37.31], [-6.41, 4.19, 36.95], [-7.57, 1.53, 35.76], [-8.39, 3.92, 35.52], [-10.49, 2.67, 35.49], [-8.36, -3.05, 35.26], [-8.21, -0.62, 34.71], [-5.62, -3.07, 34.34], [-8.51, 3.18, 33.14], [-7.61, -3.33, 32.93], [-9.71, -4.55, 32.88], [-6.45, 3.49, 32.64], [-9.12, 0.98, 32.09], [-11.14, 2.5, 31.73], [-7.69, -4.07, 30.44], [-5.73, 3.23, 30.37], [-7.83, 2.06, 30.21], [-7.31, 5.11, 30.01], [-10.12, 2.58, 29.59], [-7.43, 0.11, 29.35]], "largest_force_eV_per_A": 0.033}, "notes_on_the_results": {"warnings": ["The Fermi level has reached r²SCAN's own conduction band, whose carriers hold it back, so the barriers are less sure. The edges are read just behind the relaxed atoms."]}, "run_times": ["structure search with the learned potential PET-MAD and D3 (210 atoms): 414 s on 16 vCPUs (AMD EPYC).", "r²SCAN+rVV10 potentials and edges of a bulk crystal in our DFT code (3 atoms): 9 s on 16 vCPUs (Intel Xeon).", "HSE06 band edges of a bulk crystal in our DFT code (3 atoms): 12 s on 16 vCPUs (Intel Xeon).", "r²SCAN+rVV10 relaxation of a slab in our DFT code, 3 runs (90 to 210 atoms): 24 to 581 s each on 16 vCPUs (AMD EPYC).", "r²SCAN+rVV10 single point of a slab in our DFT code (210 atoms): 376 s on 60 vCPUs (Intel Xeon).", "r²SCAN+rVV10 single point of a slab in our DFT code, 2 runs (90 to 120 atoms): 41 to 70 s each on 16 vCPUs (AMD EPYC, Intel Xeon)."]}